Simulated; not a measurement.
{"series": "Wet etching by H₂O₂ with HF, as an oxidant, with 3 further water molecules: Si–Si bonds of a centre with F in cages cut from silicon", "what_changes": "the site", "about": "These values are gathered from the members' own records, and the series may have further members that aren't given here. A pair of members is compared in the methods that have both. The methods disagree on it if two put it in opposite orders, each by more than any stated margin, and it's otherwise too close to tell if one is within that margin. Signs are counted likewise. A percentage is null where the mean size is within the margin. Agreement between methods doesn't show that they're right.", "quantities": [{"quantity": "the free-energy barrier at 25 °C, in kJ/mol, as the largest rise from the separate reactants, their complex or an intermediate", "methods_and_checks": ["Each cluster is a free molecule, whose name gives the bond that breaks after a dash, or as atoms 1 and 2 of its SMILES, and one step's rate isn't a film's etch rate. The functionals' values are def2-TZVPD single points by PySCF 2.15.1, in SMD water unless another continuum is named, on B3LYP-D4's structures, which a learned potential proposed, and with B3LYP-D4's vibrations. Any CCSD(T) is Psi4 1.11's DLPNO, with MP2's correction to the basis limit and ωB97M-V's solvation. The separate reactants are the cluster alone, and the etchant with its waters, each at 1 mol/L but for water, which is pure. Every method's barrier is along the path whose top is the lowest found by ωB97M-V, though it may start from a minimum beside that path, and every method's highest free energy is on that same path, which needn't be the lowest by the other methods. These calculations missed their check against measurements. ωB97M-V's barriers are 13 kJ/mol (17%) off on average for molecules in water, and order 49 of 53 clearly different pairs rightly, but its differences are about as far off as the measured ones are large. Against films' etch rates it's 27 kJ/mol (30%) off for Si, Ge and their compounds, and 44 (54%) too low for metals' oxides. It orders only 24 of 35 clear pairs of films rightly, and wrongly makes nitride faster than silica in dilute HF, and Ge slower than Si in H₂O₂.", "In our oxidations by peroxides, ωB97M-V is on average 14 kJ/mol (about 12% of the barrier) above CCSD(T) at 100 highest saddles whose O–O is over 1.7 Å, by up to 49, but on average level with it at 292 shorter ones. So a barrier with a long O–O is probably too high, and its choice between two mechanisms with unlike O–O lengths is unreliable.", "The products' complex is the lowest oxidised form that was found, which may lie further steps beyond the last saddle.", "The etchant's parts start together, and the cost of bringing them together from a dilute bath is left out."], "members": [{"member": "SiF–Si at a corner of a ten-atom cage cut from silicon and capped with H, as on a (111) face", "note": "Oxidation in several steps. Its zero leaves out the coming together of HF and H₂O₂ from a dilute bath, whose free energy is +10 kJ/mol by ωB97M-V at 1 mol/L, from three waters round each. Its record lists a doubt.", "ωB97M-V": 84.8, "PBE0-D3(BJ)": 74.3, "r²SCAN-D4": 63.6, "LC-ωPBE-D3(BJ)": 101.5, "ωB97M-V in C-PCM": 99.3}, {"member": "SiF₂–Si on an edge of a ten-atom cage cut from silicon and capped with H, as on a (100) face", "note": "Oxidation in several steps. Its zero leaves out the coming together of HF and H₂O₂ from a dilute bath, whose free energy is +10 kJ/mol by ωB97M-V at 1 mol/L, from three waters round each.", "ωB97M-V": 58.6, "PBE0-D3(BJ)": 48.2, "r²SCAN-D4": 33.5, "LC-ωPBE-D3(BJ)": 72.2, "ωB97M-V in C-PCM": 72.5}], "agreement": {"margin": 4.0, "all methods": {"on_each_member's_sign": {"agree": 2, "disagree": 0}, "on_each_pair's_order": {"agree": 1, "disagree": 0}}, "PBE0-D3(BJ) against ωB97M-V": {"on_each_member's_sign": {"agree": 2, "disagree": 0}, "on_each_pair's_order": {"agree": 1, "disagree": 0}, "mean_difference": -10.4, "mean_absolute_difference_as_percent_of_the_mean_size": 14.6, "mean_absolute_difference_in_changes_between_members_as_percent_of_their_mean_size": 0.4}, "r²SCAN-D4 against ωB97M-V": {"on_each_member's_sign": {"agree": 2, "disagree": 0}, "on_each_pair's_order": {"agree": 1, "disagree": 0}, "mean_difference": -23.1, "mean_absolute_difference_as_percent_of_the_mean_size": 32.3, "mean_absolute_difference_in_changes_between_members_as_percent_of_their_mean_size": 14.9}, "LC-ωPBE-D3(BJ) against ωB97M-V": {"on_each_member's_sign": {"agree": 2, "disagree": 0}, "on_each_pair's_order": {"agree": 1, "disagree": 0}, "mean_difference": 15.2, "mean_absolute_difference_as_percent_of_the_mean_size": 21.1, "mean_absolute_difference_in_changes_between_members_as_percent_of_their_mean_size": 11.8}, "ωB97M-V in C-PCM against ωB97M-V": {"on_each_member's_sign": {"agree": 2, "disagree": 0}, "on_each_pair's_order": {"agree": 1, "disagree": 0}, "mean_difference": 14.2, "mean_absolute_difference_as_percent_of_the_mean_size": 19.8, "mean_absolute_difference_in_changes_between_members_as_percent_of_their_mean_size": 2.3}}}, {"quantity": "the path's highest free energy above the separate reactants at 25 °C, in kJ/mol", "methods_and_checks": ["Each cluster is a free molecule, whose name gives the bond that breaks after a dash, or as atoms 1 and 2 of its SMILES, and one step's rate isn't a film's etch rate. The functionals' values are def2-TZVPD single points by PySCF 2.15.1, in SMD water unless another continuum is named, on B3LYP-D4's structures, which a learned potential proposed, and with B3LYP-D4's vibrations. Any CCSD(T) is Psi4 1.11's DLPNO, with MP2's correction to the basis limit and ωB97M-V's solvation. The separate reactants are the cluster alone, and the etchant with its waters, each at 1 mol/L but for water, which is pure. Every method's barrier is along the path whose top is the lowest found by ωB97M-V, though it may start from a minimum beside that path, and every method's highest free energy is on that same path, which needn't be the lowest by the other methods. These calculations missed their check against measurements. ωB97M-V's barriers are 13 kJ/mol (17%) off on average for molecules in water, and order 49 of 53 clearly different pairs rightly, but its differences are about as far off as the measured ones are large. Against films' etch rates it's 27 kJ/mol (30%) off for Si, Ge and their compounds, and 44 (54%) too low for metals' oxides. It orders only 24 of 35 clear pairs of films rightly, and wrongly makes nitride faster than silica in dilute HF, and Ge slower than Si in H₂O₂.", "In our oxidations by peroxides, ωB97M-V is on average 14 kJ/mol (about 12% of the barrier) above CCSD(T) at 100 highest saddles whose O–O is over 1.7 Å, by up to 49, but on average level with it at 292 shorter ones. So a barrier with a long O–O is probably too high, and its choice between two mechanisms with unlike O–O lengths is unreliable.", "The products' complex is the lowest oxidised form that was found, which may lie further steps beyond the last saddle.", "The etchant's parts start together, and the cost of bringing them together from a dilute bath is left out."], "members": [{"member": "SiF–Si at a corner of a ten-atom cage cut from silicon and capped with H, as on a (111) face", "ωB97M-V": 84.8, "PBE0-D3(BJ)": 74.3, "r²SCAN-D4": 63.6, "LC-ωPBE-D3(BJ)": 101.5, "ωB97M-V in C-PCM": 99.3}, {"member": "SiF₂–Si on an edge of a ten-atom cage cut from silicon and capped with H, as on a (100) face", "ωB97M-V": 58.6, "PBE0-D3(BJ)": 48.2, "r²SCAN-D4": 33.5, "LC-ωPBE-D3(BJ)": 72.2, "ωB97M-V in C-PCM": 72.5}], "agreement": {"margin": 4.0, "all methods": {"on_each_member's_sign": {"agree": 2, "disagree": 0}, "on_each_pair's_order": {"agree": 1, "disagree": 0}}, "PBE0-D3(BJ) against ωB97M-V": {"on_each_member's_sign": {"agree": 2, "disagree": 0}, "on_each_pair's_order": {"agree": 1, "disagree": 0}, "mean_difference": -10.4, "mean_absolute_difference_as_percent_of_the_mean_size": 14.6, "mean_absolute_difference_in_changes_between_members_as_percent_of_their_mean_size": 0.4}, "r²SCAN-D4 against ωB97M-V": {"on_each_member's_sign": {"agree": 2, "disagree": 0}, "on_each_pair's_order": {"agree": 1, "disagree": 0}, "mean_difference": -23.1, "mean_absolute_difference_as_percent_of_the_mean_size": 32.3, "mean_absolute_difference_in_changes_between_members_as_percent_of_their_mean_size": 14.9}, "LC-ωPBE-D3(BJ) against ωB97M-V": {"on_each_member's_sign": {"agree": 2, "disagree": 0}, "on_each_pair's_order": {"agree": 1, "disagree": 0}, "mean_difference": 15.2, "mean_absolute_difference_as_percent_of_the_mean_size": 21.1, "mean_absolute_difference_in_changes_between_members_as_percent_of_their_mean_size": 11.8}, "ωB97M-V in C-PCM against ωB97M-V": {"on_each_member's_sign": {"agree": 2, "disagree": 0}, "on_each_pair's_order": {"agree": 1, "disagree": 0}, "mean_difference": 14.2, "mean_absolute_difference_as_percent_of_the_mean_size": 19.8, "mean_absolute_difference_in_changes_between_members_as_percent_of_their_mean_size": 2.3}}}]}